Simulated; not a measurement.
{"material": "R3m Sb₂TeSe₂(0001) on I4/mmm Ba₂SnO₄(001)", "family": "junctions of semiconductors and insulators", "design": {"substrate": "Ba2SnO4", "film": "Sb2TeSe2", "fit": 1}, "method": "One abrupt interface between two stoichiometric slabs in vacuum, at 0 K, with the film strained to the substrate. Indices are on the axes of each space group's standard setting. Each crystal was relaxed beforehand in r²SCAN+rVV10 in VASP. The learned potential PET-MAD ranked its faces and endings, and with D3 chose the arrangement, and but for magnetic metals and some other magnets set the film's thinning and inner displacements and each slab's far face, which DFT holds as they are. r²SCAN+rVV10 in our DFT code (PAW, 480 eV, dipole correction) relaxed up to 6 Å on each side of the interface, and the same atoms of each slab alone, for up to three pairs of endings. The values are those of the pair with the highest work of separation less the cost of its two cuts, which is the potential's less what the bare slabs gain in DFT. Band edges are those of the unstrained bulk crystals in HSE06, plus any spin–orbit shift, lined up by the atoms' potentials in each slab's middle, and followed to the interface along any field there. The spin–orbit shifts of Sb₂TeSe₂ are HSE06's own, on that build. They're how far the whole zone's edges move, against the mean potential, when the coupling is turned on. The spin–orbit shifts of Ba₂SnO₄ are from r²SCAN in VASP. A bare slab's levels follow its field only until a band edge reaches the Fermi level, but the dipole follows it all the way, as the joined cell's levels do.", "check_against_measurements": {"summary": "The valence offsets were compared with published measurements on 103 pairs, whatever face was measured, and the conduction offsets on 40, many of them derived from measured gaps. They were 0.91 and 0.93 eV off (root mean square). Half of the valence offsets were within 0.38 eV, but 19 missed by over 1 eV, and the worst by 3.9 eV. Sorted afterwards, those with a face that is said to be made neutral by a partly filled plane, or with a warning of a field, did no better than predicting no change, and those with a gap of over 6 eV were about 1.2 eV off. The work and the dipole are unchecked. About a fifth of the library was added after this comparison: most of its magnets, ordered alloys and semimetals, every crystal of over 24 atoms, and those with Pr, Nd or a noble gas.", "properties": {"valence offset": {"bar": "missed, with a mean error in a change of 0.92 eV, against a bar of 0.35 and 1.76 for predicting no change", "least_change_taken_as_resolved": "0.95 eV"}, "conduction offset": {"bar": "missed, with a mean error in a change of 0.70 eV, against a bar of 0.35 and 1.42 for predicting no change", "least_change_taken_as_resolved": "0.95 eV"}}}, "known_limit": "Our DFT code often warns that a k-mesh, which is shifted off Γ, lacks the crystal's symmetry. For 107 bulk crystals with that warning, the HSE06 gaps were within 0.1 eV of VASP's. Its effect on the slabs is untested.", "warnings": ["Nothing tests how far the two crystals would react in time, or whether this interface could be grown. Other faces, endings or oxygen contents can give very different values."], "caution": "Some of these results are doubtful; see the notes after them.", "substrate": {"formula": "Ba2SnO4", "space_group": "I4/mmm", "lattice_lengths_A": [4.144, 4.144, 13.277], "face": "(001)", "cells_in_the_ending": 1, "outer_planes_before_relaxing": "BaO, SnO₂ at 2.1 Å", "on_the_relaxed_bare_face": "each element's outermost atom lies at a depth of 0.0 Å for O, 0.1 Å for Ba and 2.0 Å for Sn", "hse06_gap_eV": 4.42, "r2scan_rvv10_gap_without_spin_orbit_coupling_eV": 3.47, "spin_orbit_coupling_included": true, "bare_ionisation_energy_eV": 4.85, "bare_electron_affinity_eV": 0.44}, "film": {"formula": "Sb2TeSe2", "space_group": "R3m", "lattice_lengths_A": [4.113, 4.113, 29.757], "face": "(0001)", "cells_in_the_ending": 1, "outer_planes_before_relaxing": "Te, Sb at 1.8 Å", "on_the_relaxed_bare_face": "each element's outermost atom lies at a depth of 0.0 Å for Te, 1.8 Å for Sb and 3.6 Å for Se", "note": "The lattice lengths are the unstrained crystal's, and the bare levels the strained film's.", "hse06_gap_eV": 0.33, "r2scan_rvv10_gap_without_spin_orbit_coupling_eV": 0.57, "spin_orbit_coupling_included": true, "bare_ionisation_energy_eV": null, "bare_electron_affinity_eV": null}, "fit": "6 cells of Sb₂TeSe₂(0001) on 5 of Ba₂SnO₄(001), with [1-210] along [010], in 85.9 Å² and 195 atoms; the film is strained by +0.7% and −3.1% in the plane and +1.6% along its normal", "values": {"valence_offset_eV": 0.53, "conduction_offset_eV": -3.56, "work_of_separation_J_per_m2": 0.34, "shortest_distance_across_A": 3.13, "interface_dipole_eV": 0.58, "alignment": "straddling (type I), with the lower conduction edge in Sb₂TeSe₂ and the higher valence edge in Sb₂TeSe₂"}, "standard_errors": {"valence_offset_eV": 0.11, "conduction_offset_eV": 0.11, "interface_dipole_eV": 0.11}, "definitions": {"valence_offset_eV": "The film's valence edge less the substrate's.", "conduction_offset_eV": "The film's conduction edge less the substrate's.", "work_of_separation_J_per_m2": "The energy to part the interface into two relaxed slabs, with the film still strained.", "shortest_distance_across_A": "The shortest distance between an atom of the substrate and one of the film.", "interface_dipole_eV": "How far joining raises the film's levels against the substrate's, from where a common vacuum level puts them.", "standard_errors": "Rough allowances for tied endings, a field in a slab, charge in r²SCAN's bands or a semimetal's gap on the k-mesh. They aren't statistical, and leave out the method's own error."}, "search": ["the learned potential PET-MAD, with D3's dispersion, relaxed 32 placings, and has a work of separation of 0.36 J/m² for this one", "Ba₂SnO₄ ends, before relaxing and in one cell of its face, in BaO, SnO₂ at 2.1 Å", "Sb₂TeSe₂ ends, before relaxing and in one cell of its face, in Te, Sb at 1.8 Å"], "other_endings": [], "bonding": "shortest distance across 3.13 Å (Te–O, the film's atom first); contacts within 1.17 times their covalent radii and 0.7 Å of both atoms' shortest: Te–Ba 7.0 per nm² at 3.56–4.13 Å", "structure": {"cell_A": [[4.144, 0.0, 0.0], [0.0, 20.719, 0.0], [0.0, 0.0, 61.44]], "symbols": "O Ba Sn O O Ba O O Ba Sn O O Ba O O Ba Sn O O Ba O O Ba Sn O O Ba O O Ba Sn O O Ba O O Ba Sn O O Ba O O Ba Sn O O Ba O O Ba Sn O O Ba O O Ba Sn O O Ba O O Ba Sn O O Ba O O Ba Sn O O Ba O O Ba Sn O O Ba O O Ba Sn O O Ba O O Ba Sn O O Ba O O Ba Sn O O Ba O Se Sb Se Sb Te Se Sb Se Sb Te Se Sb Se Sb Te Se Sb Se Sb Te Se Sb Se Sb Te Se Sb Se Sb Te Se Sb Se Sb Te Se Sb Se Sb Te Se Sb Se Sb Te Se Sb Se Sb Te Se Sb Se Sb Te Se Sb Se Sb Te Se Sb Se Sb Te Se Sb Se Sb Te Se Sb Se Sb Te Se Sb Se Sb Te Se Sb Se Sb Te Se Sb Se Sb Te", "substrate_atoms": 105, "positions_from_the_learned_potential_A": [[4.14, 0.0, 6.78], [2.07, 2.07, 6.88], [4.14, 0.0, 8.82], [2.07, 0.0, 8.82], [4.14, 2.07, 8.82], [2.07, 2.07, 10.76], [4.14, 0.0, 10.89], [2.07, 2.07, 13.38], [0.0, 0.0, 13.51], [2.07, 2.07, 15.46], [0.0, 2.07, 15.46], [2.07, 0.0, 15.46], [4.14, 4.14, 17.4], [2.07, 2.07, 17.53], [0.0, 20.71, 20.02], [2.07, 2.06, 20.16], [0.0, 20.72, 22.09], [2.08, 20.71, 22.08], [0.0, 2.07, 22.08], [2.06, 2.06, 24.07], [0.01, 4.16, 24.11], [4.14, 4.15, 6.78], [2.07, 6.22, 6.88], [4.14, 4.14, 8.82], [2.07, 4.14, 8.82], [4.14, 6.22, 8.82], [2.07, 6.22, 10.76], [4.14, 4.15, 10.89], [2.07, 6.22, 13.38], [0.0, 4.14, 13.51], [2.07, 6.22, 15.46], [0.0, 6.22, 15.46], [2.07, 4.14, 15.46], [4.14, 8.29, 17.4], [2.07, 6.22, 17.53], [0.01, 4.13, 20.01], [2.08, 6.21, 20.15], [0.0, 4.14, 22.08], [2.08, 4.14, 22.06], [0.0, 6.21, 22.04], [2.09, 6.21, 24.0], [4.14, 8.29, 24.11], [4.14, 8.29, 6.78], [2.07, 10.36, 6.88], [4.14, 8.29, 8.82], [2.07, 8.29, 8.82], [4.14, 10.36, 8.82], [2.07, 10.36, 10.76], [4.14, 8.29, 10.89], [2.07, 10.36, 13.38], [0.0, 8.29, 13.51], [2.07, 10.36, 15.46], [0.0, 10.36, 15.46], [2.07, 8.29, 15.46], [4.14, 12.43, 17.4], [2.07, 10.36, 17.53], [0.0, 8.3, 20.0], [2.07, 10.36, 20.15], [0.0, 8.29, 22.08], [2.07, 8.29, 22.06], [0.0, 10.36, 22.07], [2.08, 10.36, 24.06], [0.01, 12.43, 24.12], [4.14, 12.43, 6.78], [2.07, 14.5, 6.88], [4.14, 12.43, 8.82], [2.07, 12.43, 8.82], [4.14, 14.5, 8.82], [2.07, 14.5, 10.76], [4.14, 12.44, 10.89], [2.07, 14.5, 13.38], [0.0, 12.43, 13.51], [2.07, 14.5, 15.46], [0.0, 14.5, 15.46], [2.07, 12.43, 15.46], [4.14, 16.58, 17.4], [2.07, 14.5, 17.53], [0.01, 12.44, 20.01], [2.08, 14.5, 20.16], [0.01, 12.43, 22.09], [2.08, 12.43, 22.07], [0.01, 14.5, 22.08], [2.08, 14.5, 24.04], [0.02, 16.57, 24.13], [4.14, 16.58, 6.78], [2.07, 18.65, 6.88], [4.14, 16.58, 8.82], [2.07, 16.58, 8.82], [4.14, 18.65, 8.82], [2.07, 18.65, 10.76], [4.14, 16.58, 10.89], [2.07, 18.65, 13.38], [0.0, 16.58, 13.51], [2.07, 18.65, 15.46], [0.0, 18.65, 15.46], [2.07, 16.58, 15.46], [4.14, 20.72, 17.4], [2.07, 18.65, 17.53], [0.01, 16.58, 20.01], [2.08, 18.65, 20.16], [0.01, 16.57, 22.09], [2.08, 16.58, 22.08], [0.01, 18.65, 22.09], [2.07, 18.64, 24.06], [0.01, 0.01, 24.13], [1.8, 1.52, 54.66], [3.87, 0.38, 53.14], [3.87, 2.74, 51.29], [1.79, 1.62, 49.41], [1.8, 3.95, 47.62], [3.86, 2.73, 44.58], [1.79, 1.58, 43.04], [1.79, 3.91, 41.21], [3.87, 2.78, 39.34], [1.8, 1.65, 37.55], [1.79, 3.88, 34.5], [3.86, 2.73, 32.97], [1.8, 1.64, 31.15], [1.82, 3.95, 29.26], [3.89, 2.87, 27.45], [3.87, 18.79, 54.66], [1.79, 17.65, 53.14], [1.8, 20.0, 51.29], [3.87, 18.89, 49.41], [3.87, 0.5, 47.62], [1.79, 19.99, 44.58], [3.86, 18.85, 43.04], [3.87, 0.46, 41.21], [1.79, 20.04, 39.34], [3.87, 18.92, 37.55], [3.86, 0.42, 34.5], [1.79, 20.0, 32.97], [3.85, 18.89, 31.11], [3.86, 0.54, 29.25], [1.8, 20.17, 27.49], [1.8, 15.34, 54.66], [3.87, 14.2, 53.14], [3.87, 16.55, 51.29], [1.79, 15.44, 49.41], [1.8, 17.77, 47.62], [3.86, 16.54, 44.58], [1.79, 15.4, 43.04], [1.79, 17.73, 41.21], [3.87, 16.59, 39.34], [1.8, 15.46, 37.55], [1.79, 17.69, 34.5], [3.86, 16.55, 32.97], [1.8, 15.46, 31.14], [1.82, 17.78, 29.19], [3.86, 16.68, 27.36], [3.87, 11.88, 54.66], [1.79, 10.74, 53.14], [1.8, 13.09, 51.29], [3.87, 11.98, 49.41], [3.87, 14.31, 47.62], [1.79, 13.09, 44.58], [3.86, 11.94, 43.04], [3.87, 14.27, 41.21], [1.79, 13.13, 39.34], [3.87, 12.01, 37.55], [3.86, 14.24, 34.5], [1.79, 13.09, 32.97], [3.86, 12.01, 31.1], [3.85, 14.39, 29.23], [1.79, 13.22, 27.51], [1.8, 8.43, 54.66], [3.87, 7.29, 53.14], [3.87, 9.64, 51.29], [1.79, 8.53, 49.41], [1.8, 10.86, 47.62], [3.86, 9.63, 44.58], [1.79, 8.49, 43.04], [1.79, 10.82, 41.21], [3.87, 9.68, 39.34], [1.8, 8.56, 37.55], [1.79, 10.78, 34.5], [3.86, 9.64, 32.97], [1.79, 8.56, 31.15], [1.82, 10.89, 29.25], [3.89, 9.76, 27.46], [3.87, 4.98, 54.66], [1.79, 3.84, 53.14], [1.8, 6.19, 51.29], [3.87, 5.08, 49.41], [3.87, 7.41, 47.62], [1.79, 6.18, 44.58], [3.86, 5.04, 43.04], [3.87, 7.37, 41.21], [1.79, 6.23, 39.34], [3.87, 5.1, 37.55], [3.86, 7.33, 34.5], [1.79, 6.19, 32.97], [3.87, 5.09, 31.12], [3.85, 7.47, 29.3], [1.79, 6.33, 27.58]], "relaxed_positions_A": [[4.14, 0.0, 6.78], [2.07, 2.07, 6.88], [4.14, 0.0, 8.82], [2.07, 0.0, 8.82], [4.14, 2.07, 8.82], [2.07, 2.07, 10.76], [4.14, 0.0, 10.89], [2.07, 2.07, 13.38], [0.0, 0.0, 13.51], [2.07, 2.07, 15.46], [0.0, 2.07, 15.46], [2.07, 0.0, 15.46], [4.14, 4.14, 17.4], [2.07, 2.07, 17.53], [0.0, 20.71, 20.03], [2.07, 2.07, 20.16], [0.0, 20.72, 22.11], [2.07, 20.71, 22.1], [0.0, 2.07, 22.1], [2.06, 2.07, 24.06], [0.01, 4.14, 24.14], [4.14, 4.15, 6.78], [2.07, 6.22, 6.88], [4.14, 4.14, 8.82], [2.07, 4.14, 8.82], [4.14, 6.22, 8.82], [2.07, 6.22, 10.76], [4.14, 4.15, 10.89], [2.07, 6.22, 13.38], [0.0, 4.14, 13.51], [2.07, 6.22, 15.46], [0.0, 6.22, 15.46], [2.07, 4.14, 15.46], [4.14, 8.29, 17.4], [2.07, 6.22, 17.53], [0.0, 4.13, 20.02], [2.07, 6.21, 20.15], [0.0, 4.14, 22.1], [2.08, 4.13, 22.09], [0.01, 6.21, 22.08], [2.09, 6.22, 23.99], [4.15, 8.29, 24.13], [4.14, 8.29, 6.78], [2.07, 10.36, 6.88], [4.14, 8.29, 8.82], [2.07, 8.29, 8.82], [4.14, 10.36, 8.82], [2.07, 10.36, 10.76], [4.14, 8.29, 10.89], [2.07, 10.36, 13.38], [0.0, 8.29, 13.51], [2.07, 10.36, 15.46], [0.0, 10.36, 15.46], [2.07, 8.29, 15.46], [4.14, 12.43, 17.4], [2.07, 10.36, 17.53], [0.0, 8.29, 20.02], [2.07, 10.36, 20.15], [0.0, 8.29, 22.09], [2.08, 8.29, 22.08], [0.0, 10.36, 22.09], [2.06, 10.36, 24.06], [0.0, 12.43, 24.14], [4.14, 12.43, 6.78], [2.07, 14.5, 6.88], [4.14, 12.43, 8.82], [2.07, 12.43, 8.82], [4.14, 14.5, 8.82], [2.07, 14.5, 10.76], [4.14, 12.44, 10.89], [2.07, 14.5, 13.38], [0.0, 12.43, 13.51], [2.07, 14.5, 15.46], [0.0, 14.5, 15.46], [2.07, 12.43, 15.46], [4.14, 16.58, 17.4], [2.07, 14.5, 17.53], [0.0, 12.44, 20.03], [2.08, 14.5, 20.15], [0.0, 12.43, 22.1], [2.08, 12.44, 22.1], [0.01, 14.51, 22.1], [2.08, 14.5, 24.03], [0.01, 16.58, 24.16], [4.14, 16.58, 6.78], [2.07, 18.65, 6.88], [4.14, 16.58, 8.82], [2.07, 16.58, 8.82], [4.14, 18.65, 8.82], [2.07, 18.65, 10.76], [4.14, 16.58, 10.89], [2.07, 18.65, 13.38], [0.0, 16.58, 13.51], [2.07, 18.65, 15.46], [0.0, 18.65, 15.46], [2.07, 16.58, 15.46], [4.14, 20.72, 17.4], [2.07, 18.65, 17.53], [0.01, 16.58, 20.03], [2.08, 18.65, 20.16], [0.01, 16.58, 22.1], [2.08, 16.58, 22.11], [0.0, 18.64, 22.11], [2.08, 18.65, 24.04], [0.0, -0.0, 24.15], [1.8, 1.53, 54.62], [3.87, 0.39, 53.09], [3.87, 2.74, 51.24], [1.8, 1.63, 49.37], [1.8, 3.96, 47.58], [3.86, 2.74, 44.53], [1.79, 1.59, 43.0], [1.8, 3.92, 41.17], [3.87, 2.78, 39.29], [1.8, 1.66, 37.5], [1.79, 3.89, 34.46], [3.87, 2.74, 32.92], [1.79, 1.64, 31.08], [1.81, 3.95, 29.25], [3.88, 2.88, 27.4], [3.87, 18.8, 54.62], [1.8, 17.66, 53.09], [1.8, 20.01, 51.24], [3.87, 18.9, 49.37], [3.87, 0.51, 47.58], [1.79, 20.0, 44.53], [3.87, 18.86, 43.0], [3.87, 0.47, 41.17], [1.8, 20.05, 39.29], [3.87, 18.93, 37.5], [3.86, 0.43, 34.46], [1.79, 20.01, 32.92], [3.86, 18.9, 31.05], [3.85, 0.54, 29.21], [1.78, 20.17, 27.42], [1.8, 15.34, 54.62], [3.87, 14.21, 53.09], [3.87, 16.56, 51.24], [1.8, 15.45, 49.37], [1.8, 17.77, 47.58], [3.86, 16.55, 44.53], [1.79, 15.41, 43.0], [1.8, 17.74, 41.17], [3.87, 16.6, 39.29], [1.8, 15.47, 37.5], [1.79, 17.7, 34.46], [3.87, 16.56, 32.92], [1.79, 15.47, 31.06], [1.82, 17.77, 29.15], [3.87, 16.67, 27.27], [3.87, 11.89, 54.62], [1.8, 10.75, 53.09], [1.8, 13.1, 51.24], [3.87, 11.99, 49.37], [3.87, 14.32, 47.58], [1.79, 13.09, 44.53], [3.87, 11.95, 43.0], [3.87, 14.28, 41.17], [1.8, 13.14, 39.29], [3.87, 12.02, 37.5], [3.86, 14.25, 34.46], [1.79, 13.1, 32.92], [3.87, 12.02, 31.05], [3.85, 14.39, 29.19], [1.78, 13.19, 27.44], [1.8, 8.44, 54.62], [3.87, 7.3, 53.09], [3.87, 9.65, 51.24], [1.8, 8.54, 49.37], [1.8, 10.87, 47.58], [3.86, 9.64, 44.53], [1.79, 8.5, 43.0], [1.8, 10.83, 41.17], [3.87, 9.69, 39.29], [1.8, 8.57, 37.5], [1.79, 10.79, 34.46], [3.87, 9.65, 32.92], [1.79, 8.57, 31.1], [1.81, 10.89, 29.23], [3.88, 9.74, 27.41], [3.87, 4.98, 54.62], [1.8, 3.85, 53.09], [1.8, 6.2, 51.24], [3.87, 5.09, 49.37], [3.87, 7.42, 47.58], [1.79, 6.19, 44.53], [3.87, 5.05, 43.0], [3.87, 7.38, 41.17], [1.8, 6.24, 39.29], [3.87, 5.11, 37.5], [3.86, 7.34, 34.46], [1.79, 6.2, 32.92], [3.87, 5.1, 31.06], [3.85, 7.46, 29.28], [1.78, 6.32, 27.54]], "largest_force_eV_per_A": 0.066}, "notes_on_the_results": {"warnings": ["The slab of Sb₂TeSe₂ carries a field, by which its levels are put 0.76 eV lower at the interface than in its middle. The values are less sure for that.", "In the slab of Sb₂TeSe₂, the elements' potentials have shifted from the bulk's by amounts that differ by 0.33 eV, and their mean places its edges.", "Alone, the slab of Sb₂TeSe₂ has states deep in its gap, as a face that isn't fully reconstructed does. Its bare levels, the dipole and the work may therefore be far from a real surface's, and so may the line-up where the crystals hardly bond.", "Spin–orbit coupling may close or invert Sb₂TeSe₂'s gap, so its edges may be out by a few tenths of an eV.", "The comparison with measurements had no search of the whole zone, and took every spin–orbit shift from r²SCAN, so it doesn't test how the edges of Sb₂TeSe₂ are found here."], "why_null": "Values of bare_ionisation_energy_eV and bare_electron_affinity_eV that aren't known to be sound are left out."}, "run_times": ["structure search with the learned potential PET-MAD and D3 (195 atoms): 262 s on 16 vCPUs (AMD EPYC).", "r²SCAN+rVV10 potentials and edges of a bulk crystal in our DFT code, 2 runs (5 to 7 atoms): 5 to 6 s each on 16 vCPUs (AMD EPYC).", "HSE06 band edges of a bulk crystal in our DFT code, 2 runs (5 to 7 atoms): 8 to 21 s each on 16 vCPUs (Intel Xeon).", "r²SCAN+rVV10 relaxation of a slab in our DFT code, 3 runs (90 to 195 atoms): 74 to 2,312 s each on 16 vCPUs (AMD EPYC, Intel Xeon).", "r²SCAN+rVV10 single point of a slab in our DFT code (195 atoms): 687 s on 60 vCPUs (Intel Xeon).", "r²SCAN+rVV10 single point of a slab in our DFT code, 2 runs (90 to 105 atoms): 44 to 266 s each on 16 vCPUs (AMD EPYC, Intel Xeon).", "HSE06 band edges of Ba₂SnO₄, at listed points and over the zone, in our DFT code (7 atoms): 9 s on 16 vCPUs (AMD EPYC).", "HSE06 band edges of Sb₂TeSe₂, at listed points and over the zone, in our DFT code (5 atoms): 22 s on 16 vCPUs (Intel Xeon).", "HSE06 band edges of Sb₂TeSe₂ over the zone, without and with spin–orbit coupling, each started from r²SCAN, in our DFT code (5 atoms): 251 s on 16 vCPUs (Intel Xeon)."]}